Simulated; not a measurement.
{"formula": "K2LiPt2O6", "space_group": "C2/m", "property": "magnetic ground state among collinear orders", "method": {"name": "r²SCAN", "program": "dft", "known_error": "On oxides and halides that come out as metals without a U in our tests, it told rightly whether a magnet has a net moment or is an antiferromagnet in 25 of 44, and gave moments to 32 of 38 that have no magnetic order. Its competing phases and elements may have used any of our builds. Put on one zero, their energies agreed within 0.13 meV per atom in nine of ten, but about one magnetic run in fifty ended in another state."}, "notes": ["The moments are spins alone, and a site's is that within a sphere whose radius is about 0.4 of its atom's shortest bond.", "A label such as O1 counts that element's sites, in the structure's order.", "The values with spin–orbit coupling rest on a further run, with no atom moved and the spins started along c. All the others leave it out.", "Without a U, r²SCAN can turn an insulating oxide or halide with moments into a metal.", "r²SCAN can give a metal moments that are too large, or that the real one lacks, and can choose the wrong order."], "caution": "Some of these results are doubtful; see the notes after them.", "values": {"magnetic_order": "ferromagnetic", "kind_of_order_is_decided_in_this_method": false, "net_moment_μB_per_formula_unit": 0.99, "magnetisation_T": 0.077, "site_moments_μB": {"Pt": 0.16, "O1": 0.1, "O2": 0.08}, "spin_polarisation_at_fermi_level_percent": -82, "with_spin_orbit": {"sizes_of_spin_moments_μB": {"Pt": 0.0}, "net_spin_moment_μB_per_formula_unit": 0.0}, "without_it_on_the_same_k_points": {"sizes_of_spin_moments_μB": {"Pt": 0.16}, "net_spin_moment_μB_per_formula_unit": 0.98}, "list_of_orders": [{"order": "parallel spins", "energy_meV_per_magnetic_atom": 0}, {"order": "spins opposed in all of the Pt–Pt pairs at 6.25 Å", "energy_meV_per_magnetic_atom": 0.6}, {"order": "no moments", "energy_meV_per_magnetic_atom": 6.1}]}, "structure": {"cell": {"a": 5.296, "b": 9.349, "c": 6.247, "beta": 104.93}, "sites": [["K", "4g", 0, 0.16, 0], ["Li", "2c", 0, 0, 0.5], ["Pt", "4h", 0, 0.3354, 0.5], ["O", "4i", 0.3028, 0, 0.3273], ["O", "8j", 0.2255, 0.1771, 0.6691]], "relaxed_in": "r²SCAN", "starting_structure": "a guess, made by putting other elements into another crystal's structure, and relaxing or resizing it with learned potentials"}, "ground_state": {"method": "r²SCAN", "program": "dft", "energy_above_hull_meV_per_atom": 6}, "notes_on_the_results": {"notes": ["By their coarse meshes of k-points, the list's energies can be several meV off.", "The polarisation is averaged over about 0.1 eV, and is negative since it favours the minority spin.", "The magnetic order is undecided, since the lowest states are too close to rank with confidence. One of them has opposed spins and no net moment, and the values are for another.", "This is the lowest state found from 13 collinear starts. The list's distances and energies, per Pt, are from rougher runs with fewer k-points, on the structure relaxed from parallel spins. With the full k-points, and relaxed only where that promised a gain, the best other state lies 0.5 meV per Pt higher.", "The ground state's Fermi level lies about 0.4 eV below a gap of about 2.0 eV, with 1 hole between them for every 11 atoms. The majority spin has a gap of 2.40 eV, with the Fermi level within 0.05 eV of its lower edge.", "Its states at the Fermi level have no value with spin–orbit coupling, since the ground state and the further runs with it and without it don't all have the same net moment, which may or may not be the coupling's doing.", "The moments vanish in a run with spin–orbit coupling, so the magnetic order that is given may exist only without it."]}}